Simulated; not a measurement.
{"reaction": "Nb(N(CH3)2)5 + N2H4 → Nb(N(CH3)2)4(NH2NH) + HN(CH3)2", "what": "Protolysis in the gas: the NH2NH of N2H4 takes the place of N(CH3)2 on Nb, and that leaves with its H.", "about": "One reaction of two uncharged molecules in the gas. The first is a precursor for atomic layer or chemical vapour deposition, a fragment of one or the product of its earlier exchanges, and the other a co-reactant, etchant, by-product or radical that it may meet. Such reactions run where doses overlap, and are only analogues of those on a surface. The reaction was listed by rule, so the same pair may react faster in another way, and its molecules may never have been made. Each is taken as a monomer, though some, such as BH3 and many of Al's, dimerise. Formulas show which atoms are joined, and no multiple bonds.", "method": {"program": "PySCF 2.15.1, in Gaussian basis sets with density fitting. Elements beyond Kr have scalar-relativistic core potentials, and lighter ones no relativity.", "search": "The learned potential OrbMol-v2 searched each molecule's shapes, conformers and spins. It sought the path from random guesses with the bonds half made, and by drawing the free molecules together, and followed each saddle down on both sides. Isomers of one complex are taken to interconvert freely.", "structures": "The lowest few forms of each molecule and the lowest path's saddles were relaxed in ωB97X-D3(BJ), in def2-TZVP with def2-SVP on C and H. So were that path's intermediates, and the reactants' complex and the deepest one where the potential binds them by over 34 kJ/mol, in one whole spin. That functional also gave the harmonic vibrations (by finite differences), the dipoles, the Mayer bond orders and the Hirshfeld charges, whose free atoms are spherical, spin-restricted Hartree–Fock ones.", "energies": "Single points on those structures in def2-TZVPD, with no counterpoise correction. ωB97M-V is the main method, and each molecule has the spin that is lowest in it. Open shells are unrestricted, and so is a singlet saddle, pair's complex or molecule with a partly filled d shell, where ωB97X-D3(BJ) finds that lower. Those states were tested for stability only in that functional, from which the others start. The d⁰ molecules of Cr, Ru and Os were tested too, unless a doubt says otherwise, but are taken as open shells only where all four functionals prefer that by 8 kJ/mol or more, since exact exchange favours it. Other singlet molecules are restricted and untested. r²SCAN has no exact exchange, and usually puts barriers too low. Spin–orbit coupling is left out, but for the levels of free O, OH and halogen atoms, which are from separate first-order PBE0 runs in our DFT code.", "thermal_terms": "Ideal gases at 1 bar, of rigid rotors with unscaled harmonic vibrations, each in one conformer. The entropy of modes under about 100 cm⁻¹ is damped by Grimme's formula. All the methods share these terms.", "rates": "Transition-state theory from the free reactants over each saddle, with Eckart's tunnelling. That is in series with their meeting, as hard spheres 5 Å across, and with the products' parting, by detailed balance with such a meeting (or for a single product, with its falling apart at kT/h). They're forward rates, in the limit of high pressure, with any complex in a steady state. An error of 10 kJ/mol changes one eightfold at 300 °C. The shared entropies' error can be tenfold too, and isn't in the spread."}, "known_errors": ["Against measurements on small molecules, ωB97M-V missed three of our five marks. Its reaction enthalpies are off by 7 kJ/mol on average (8%) in 27 cases with no transition metal, which passed, and by 20 (24%) in 14 with one, which missed. Its 16 rates of abstraction are off threefold on average, which passed. Its 12 other rates are off twentyfold, and their changes between like cases by 106%, which missed. The worst are its only two of transition metals: Ti(NMe2)4 with NH3 is ten million times too slow, for no known reason, and Fe(CO)4 with H2, which changes spin, 20,000 times too fast. Its 20 activation energies are off by 7 kJ/mol (42%), which missed. In that order CCSD(T), which lacks that Ti case, is off by 6%, 16%, elevenfold, eightfold and 21%. Four more cases have no calculated rate. Nearly all the rates are of silanes and germanes, and none is of Mo, W, Ru, Rh or Ir, nor of an exchange between centres, a silylation, an addition to an oxo or a transfer of O.", "In 47 random cases with a rate, most of them small, a separate search from other random starts gave one over ten times higher in 1 (2%), by 300,000 times, and over ten times lower in 2.", "DFT refines only the potential's lowest saddle for a stage, unless that fails. "], "molecules": {"Nb(N(CH3)2)5": {"spin": "singlet", "reacting_bonds": ["Nb–N 2.03 Å, order 0.93"], "charges_e": ["Nb +0.85"], "dipole_D": 0.55, "symmetry_number": 2}, "N2H4": {"spin": "singlet", "reacting_bonds": ["H–N 1.02 Å, order 0.99"], "dipole_D": 2.04, "symmetry_number": 2}, "Nb(N(CH3)2)4(NH2NH)": {"spin": "singlet", "reacting_bonds": ["Nb–N 2.08 Å, order 0.94; summed over that group's 2 donor atoms, 1.33"], "charges_e": ["Nb +0.83"], "dipole_D": 2.14, "symmetry_number": 1}, "HN(CH3)2": {"spin": "singlet", "reacting_bonds": ["H–N 1.01 Å, order 0.98"], "dipole_D": 1.07, "symmetry_number": 1}}, "reaction_enthalpy_at_298_K_kJ_mol": {"ωB97M-V": -20.2, "PW6B95-D3(BJ)": -16.2, "PBE0-D3(BJ)": -20.5, "r²SCAN-D4": -22.8, "range": "6.6 kJ/mol, 33% of their mean size", "signs": "agree"}, "of_which_zero_point_kJ_mol": 0.5, "reaction_entropy_at_298_K_J_mol_K": 12.1, "ωB97M-V_reaction_free_energy_at_1_bar_kJ_mol": {"100 °C": -24.4, "200 °C": -25.2, "300 °C": -25.9, "400 °C": -26.6}, "paths": [{"whole_spin": "singlet", "tries": 224, "path": "The lowest found. A lower one may exist.", "stages": [{"saddle_between": "the reactants' complex and the products' complex, by descents on the potential, whose saddle is like this one", "imaginary_mode_cm-1": "1341i", "enthalpy_over_the_free_reactants_at_298_K_kJ_mol": {"ωB97M-V": 28.2, "PW6B95-D3(BJ)": 30.2, "PBE0-D3(BJ)": 29.7, "r²SCAN-D4": 21.4, "range": "8.8 kJ/mol, 32% of their mean size", "signs": "agree"}, "of_which_zero_point_kJ_mol": 1.0, "entropy_at_298_K_J_mol_K": -199.2, "parting": ["Nb–N 2.30 Å, order 0.47", "H–N 1.29 Å, order 0.47"], "forming": ["Nb–N 2.32 Å, order 0.57; summed over that group's 2 donor atoms, 0.60", "H–N 1.30 Å, order 0.44"], "charge_on_the_first_reactants_atoms_e": 0.04, "structure_Å": "Nb 0.00 0.00 0.00; C -0.88 -2.78 -1.06; H -1.65 -2.59 -0.31; H -0.30 -3.67 -0.75; H -1.37 -3.02 -2.02; N -0.02 -1.62 -1.20; C 0.96 -1.85 -2.25; H 1.66 -1.02 -2.33; H 1.54 -2.78 -2.07; H 0.46 -1.98 -3.23; C 3.13 0.59 0.81; H 3.92 0.32 1.54; H 3.64 0.79 -0.16; H 2.66 1.52 1.14; N 2.15 -0.48 0.67; C 2.82 -1.71 0.26; H 3.31 -1.60 -0.73; H 3.61 -1.98 0.98; H 2.10 -2.53 0.21; C -2.89 -0.31 -0.99; H -2.33 -0.48 -1.91; H -3.56 0.56 -1.15; H -3.54 -1.19 -0.82; N -2.00 -0.07 0.13; C -2.75 0.03 1.37; H -3.20 -0.94 1.65; H -2.09 0.35 2.19; H -3.57 0.76 1.28; C -0.03 1.09 -2.87; H -0.65 1.96 -3.17; H -0.64 0.19 -2.98; H 0.81 1.03 -3.59; N 0.44 1.24 -1.51; C 1.28 2.43 -1.40; H 1.57 2.60 -0.36; H 2.20 2.32 -2.00; H 0.74 3.32 -1.77; C 0.66 1.57 2.75; H -0.12 1.55 3.53; H 1.22 2.52 2.89; H 1.36 0.75 2.95; N 0.10 1.48 1.42; C -0.73 2.65 1.15; H -1.56 2.73 1.88; H -0.14 3.58 1.23; H -1.17 2.60 0.15; N 0.18 -1.28 1.92; H -0.28 -0.88 2.73; H 1.36 -0.88 1.62; N 0.06 -2.71 1.92; H 0.40 -3.08 2.80; H -0.92 -2.97 1.83"}], "lowest_complexes_found": [{"what": "the products' complex", "enthalpy_over_the_free_reactants_at_298_K_kJ_mol": {"ωB97M-V": -48.6, "PW6B95-D3(BJ)": -41.4, "PBE0-D3(BJ)": -43.2, "r²SCAN-D4": -47.1, "range": "7.2 kJ/mol, 16% of their mean size", "signs": "agree"}, "entropy_at_298_K_J_mol_K": -184.1, "parting": ["Nb–N 2.44 Å, order 0.35", "H–N 2.26 Å, order 0.00"], "forming": ["Nb–N 2.07 Å, order 0.86; summed over that group's 2 donor atoms, 0.91", "H–N 1.03 Å, order 0.90"], "charge_on_the_first_reactants_atoms_e": 0.04}, {"what": "the reactants' complex", "enthalpy_over_the_free_reactants_at_298_K_kJ_mol": {"ωB97M-V": -44.4, "PW6B95-D3(BJ)": -43.4, "PBE0-D3(BJ)": -37.0, "r²SCAN-D4": -43.5, "range": "7.4 kJ/mol, 18% of their mean size", "signs": "agree"}, "entropy_at_298_K_J_mol_K": -182.2, "parting": ["Nb–N 2.07 Å, order 0.81", "H–N 1.01 Å, order 0.97"], "forming": ["Nb–N 2.48 Å, order 0.38; summed over that group's 2 donor atoms, 0.42", "H–N 2.39 Å, order 0.00"], "charge_on_the_first_reactants_atoms_e": -0.15}]}], "rates": {"°C": [100, 200, 300, 400], "log10_rate_constant_cm3_per_molecule_and_s": {"ωB97M-V": [-20.2, -19.3, -18.7, -18.2], "PW6B95-D3(BJ)": [-20.5, -19.5, -18.8, -18.3], "PBE0-D3(BJ)": [-20.4, -19.5, -18.8, -18.3], "r²SCAN-D4": [-19.2, -18.6, -18.0, -17.6], "range": [1.3, 0.9, 0.8, 0.7]}, "ωB97M-V_log10_chance_per_collision": [-10.8, -10.0, -9.4, -8.9], "ωB97M-V_limited_at_300_°C_by": "a saddle", "ωB97M-V_tunnelling_factor_at_the_highest_saddle": [3.5, 2.1, 1.7, 1.5]}, "run_times": ["search over shapes, conformers and spins, with the learned potential OrbMol-v2, 2 runs (42 to 46 atoms): 304 to 370 s each on 16 vCPUs (AMD EPYC).", "ωB97X-D3(BJ) relaxations and vibrations, and single points in four functionals, in PySCF, 2 runs (42 to 46 atoms): 6,628 to 7,292 s each on 32 vCPUs (AMD EPYC).", "search over shapes, conformers and spins, with the learned potential OrbMol-v2, 2 runs (6 to 10 atoms): 16 to 25 s each on 4 vCPUs (AMD EPYC).", "ωB97X-D3(BJ) relaxations and vibrations, and single points in four functionals, in PySCF, 2 runs (6 to 10 atoms): 35 to 95 s each on 4 vCPUs (AMD EPYC).", "search for a reaction's path, with the learned potential OrbMol-v2 (52 atoms): 3,255 s on 16 vCPUs (Intel Xeon).", "ωB97X-D3(BJ) saddle search and vibrations, and single points in four functionals, in PySCF (52 atoms): 18,115 s on 32 vCPUs (AMD EPYC).", "ωB97X-D3(BJ) relaxation of a complex, its vibrations, and single points in four functionals, in PySCF, 2 runs (52 atoms): 16,482 to 16,833 s each on 32 vCPUs (AMD EPYC).", "search for a reaction's path, with the learned potential OrbMol-v2 (52 atoms): 2,794 s on 32 vCPUs (Intel Xeon)."]}